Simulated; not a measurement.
{"material": "R-3m Ba₂NF(0001) on I4/m Ga₂Te₅(100)", "family": "junctions of semiconductors and insulators", "design": {"substrate": "Ga2Te5", "film": "Ba2NF", "fit": 1}, "method": "One abrupt interface between two stoichiometric slabs in vacuum, at 0 K, with the film strained to the substrate. Indices are on the axes of each space group's standard setting. Each crystal was relaxed beforehand in r²SCAN+rVV10 in VASP. The learned potential PET-MAD ranked its faces and endings, and with D3 chose the arrangement, and but for magnetic metals and some other magnets set the film's thinning and inner displacements and each slab's far face, which DFT holds as they are. r²SCAN+rVV10 in our DFT code (PAW, 480 eV, dipole correction) relaxed up to 6 Å on each side of the interface, and the same atoms of each slab alone, for up to three pairs of endings. The values are those of the pair with the highest work of separation less the cost of its two cuts, which is the potential's less what the bare slabs gain in DFT. Band edges are those of the unstrained bulk crystals in HSE06, plus any spin–orbit shift from r²SCAN in VASP, lined up by the atoms' potentials in each slab's middle, and followed to the interface along any field there.", "check_against_measurements": {"summary": "The valence offsets were compared with published measurements on 103 pairs, whatever face was measured, and the conduction offsets on 40, many of them derived from measured gaps. They were 0.91 and 0.93 eV off (root mean square). Half of the valence offsets were within 0.38 eV, but 19 missed by over 1 eV, and the worst by 3.9 eV. Sorted afterwards, those with a face that is said to be made neutral by a partly filled plane, or with a warning of a field, did no better than predicting no change, and those with a gap of over 6 eV were about 1.2 eV off. The work and the dipole are unchecked. About a fifth of the library was added after this comparison: most of its magnets, ordered alloys and semimetals, every crystal of over 24 atoms, and those with Pr, Nd or a noble gas.", "properties": {"valence offset": {"bar": "missed, with a mean error in a change of 0.92 eV, against a bar of 0.35 and 1.76 for predicting no change", "least_change_taken_as_resolved": "0.95 eV"}, "conduction offset": {"bar": "missed, with a mean error in a change of 0.70 eV, against a bar of 0.35 and 1.42 for predicting no change", "least_change_taken_as_resolved": "0.95 eV"}}}, "known_limit": "Our DFT code often warns that a k-mesh, which is shifted off Γ, lacks the crystal's symmetry. For 107 bulk crystals with that warning, the HSE06 gaps were within 0.1 eV of VASP's. Its effect on the slabs is untested.", "warnings": ["Nothing tests how far the two crystals would react in time, or whether this interface could be grown. Other faces, endings or oxygen contents can give very different values."], "caution": "Some of these results are doubtful; see the notes after them.", "substrate": {"formula": "Ga2Te5", "space_group": "I4/m", "lattice_lengths_A": [8.016, 8.016, 6.861], "face": "(100)", "cells_in_the_ending": 1, "outer_planes_before_relaxing": "Te₂, Ga₂Te at 1.5 Å, Te₂ at 2.9 Å", "on_the_relaxed_bare_face": "each element's outermost atom lies at a depth of 0.0 Å for Te and 1.4 Å for Ga", "hse06_gap_eV": 1.5, "r2scan_rvv10_gap_without_spin_orbit_coupling_eV": 1.18, "spin_orbit_coupling_included": true, "bare_ionisation_energy_eV": 5.89, "bare_electron_affinity_eV": 4.39}, "film": {"formula": "Ba2NF", "space_group": "R-3m", "lattice_lengths_A": [3.977, 3.977, 19.709], "face": "(0001)", "cells_in_the_ending": 2, "outer_planes_before_relaxing": "F, Ba₂ at 1.8 Å", "on_the_relaxed_bare_face": "each element's outermost atom lies at a depth of 0.0 Å for F, 1.2 Å for Ba and 2.7 Å for N", "note": "The lattice lengths are the unstrained crystal's, and the bare levels the strained film's.", "hse06_gap_eV": 1.84, "r2scan_rvv10_gap_without_spin_orbit_coupling_eV": 1.1, "spin_orbit_coupling_included": true, "bare_ionisation_energy_eV": 3.37, "bare_electron_affinity_eV": 1.54}, "fit": "4 cells of Ba₂NF(0001) on 1 of Ga₂Te₅(100), with [1-100] along [001], in 55.0 Å² and 106 atoms; the film is strained by +0.8% and −0.4% in the plane and −0.2% along its normal", "values": {"valence_offset_eV": 0.61, "conduction_offset_eV": 0.95, "work_of_separation_J_per_m2": 0.41, "shortest_distance_across_A": 3.05, "interface_dipole_eV": -1.91, "alignment": "staggered (type II), with the lower conduction edge in Ga₂Te₅ and the higher valence edge in Ba₂NF"}, "standard_errors": {}, "definitions": {"valence_offset_eV": "The film's valence edge less the substrate's.", "conduction_offset_eV": "The film's conduction edge less the substrate's.", "work_of_separation_J_per_m2": "The energy to part the interface into two relaxed slabs, with the film still strained.", "shortest_distance_across_A": "The shortest distance between an atom of the substrate and one of the film.", "interface_dipole_eV": "How far joining raises the film's levels against the substrate's, from where a common vacuum level puts them."}, "search": ["the learned potential PET-MAD, with D3's dispersion, relaxed 32 placings, and has a work of separation of 0.56 J/m² for this one", "Ga₂Te₅ ends, before relaxing and in one cell of its face, in Te₂, Ga₂Te at 1.5 Å, Te₂ at 2.9 Å", "Ba₂NF(0001) is made neutral by a partly filled outer plane, and ends, before relaxing and in 2 cells of its face, in F, Ba₂ at 1.8 Å"], "other_endings": [], "bonding": "shortest distance across 3.05 Å (F–Te, the film's atom first); contacts within 1.17 times their covalent radii and 0.7 Å of both atoms' shortest: Ba–Te 3.6 per nm² at 3.67–3.82 Å", "structure": {"cell_A": [[6.861, 0.0, 0.0], [0.0, 8.016, 0.0], [0.0, 0.0, 64.0]], "symbols": "Te Te Ga Ga Te Te Te Te Te Ga Ga Te Te Te Te Te Ga Ga Te Te Te Te Te Ga Ga Te Te Te Te Te Ga Ga Te Te Te Te Te Ga Ga Te Te Te F Ba Ba N N Ba Ba F F Ba Ba N N Ba Ba F F Ba Ba N N Ba Ba F F Ba Ba N N Ba Ba F F Ba Ba N N Ba Ba F F Ba Ba N N Ba Ba F F Ba Ba N N Ba Ba F F Ba Ba N N Ba Ba F", "substrate_atoms": 42, "positions_from_the_learned_potential_A": [[3.43, 1.29, 6.94], [6.86, 6.47, 6.86], [1.67, 7.83, 8.26], [5.19, 7.83, 8.26], [3.43, 3.82, 8.54], [6.86, 1.38, 9.65], [3.43, 6.61, 9.86], [6.86, 5.33, 10.81], [3.43, 2.45, 10.95], [5.15, 4.01, 12.3], [1.72, 4.01, 12.3], [0.0, 0.0, 12.3], [3.43, 5.49, 13.66], [0.0, 2.64, 13.78], [3.43, 1.36, 14.82], [0.0, 6.53, 14.94], [1.72, 0.0, 16.31], [5.15, 0.0, 16.31], [3.43, 4.01, 16.31], [0.0, 1.48, 17.67], [3.43, 6.65, 17.79], [0.0, 5.37, 18.83], [3.43, 2.52, 18.95], [5.15, 4.01, 20.31], [1.72, 4.01, 20.31], [0.0, 0.0, 20.31], [3.43, 5.49, 21.68], [0.0, 2.64, 21.8], [3.43, 1.36, 22.84], [0.0, 6.53, 22.96], [1.72, 0.0, 24.32], [5.15, 0.0, 24.32], [3.43, 4.01, 24.32], [6.86, 1.53, 25.71], [3.44, 6.7, 25.83], [0.07, 5.42, 26.75], [3.42, 2.59, 27.06], [5.13, 4.21, 28.24], [1.76, 4.17, 28.39], [0.01, 0.1, 28.12], [3.51, 5.56, 29.78], [6.76, 2.73, 29.67], [2.17, 6.91, 57.14], [4.42, 6.91, 55.79], [1.1, 4.91, 55.89], [3.31, 4.91, 54.4], [6.73, 6.91, 54.17], [5.62, 4.91, 52.79], [2.13, 6.92, 52.83], [1.03, 4.91, 50.93], [4.46, 6.91, 50.93], [3.31, 4.91, 49.15], [6.74, 6.91, 49.15], [2.17, 6.91, 47.65], [5.6, 4.91, 47.65], [4.46, 6.91, 46.15], [1.03, 4.91, 46.15], [6.74, 6.91, 44.37], [3.31, 4.91, 44.37], [2.17, 6.91, 42.59], [5.6, 4.91, 42.59], [1.03, 4.91, 41.09], [4.46, 6.91, 41.09], [3.31, 4.91, 39.59], [6.74, 6.91, 39.59], [5.6, 4.91, 37.81], [2.17, 6.91, 37.81], [1.05, 4.92, 35.85], [4.48, 6.94, 35.94], [6.73, 2.89, 34.24], [3.31, 4.91, 34.63], [2.12, 2.96, 32.74], [5.6, 4.9, 32.86], [0.96, 5.06, 31.73], [2.17, 2.91, 57.14], [4.42, 2.9, 55.79], [1.1, 0.9, 55.89], [3.31, 0.9, 54.4], [6.73, 2.9, 54.17], [5.62, 0.9, 52.79], [2.13, 2.91, 52.83], [1.03, 0.9, 50.93], [4.46, 2.9, 50.93], [3.31, 0.9, 49.15], [6.74, 2.9, 49.15], [2.17, 2.9, 47.65], [5.6, 0.9, 47.65], [4.46, 2.9, 46.15], [1.03, 0.9, 46.15], [6.74, 2.9, 44.37], [3.31, 0.9, 44.37], [2.17, 2.9, 42.59], [5.6, 0.9, 42.59], [1.03, 0.9, 41.09], [4.46, 2.9, 41.09], [3.31, 0.9, 39.59], [6.74, 2.9, 39.59], [5.6, 0.9, 37.81], [2.17, 2.9, 37.81], [1.07, 0.94, 35.83], [4.46, 2.91, 35.89], [6.7, 6.95, 34.36], [3.35, 0.93, 34.57], [2.22, 6.92, 32.89], [5.68, 0.89, 32.84], [1.17, 0.83, 31.69]], "relaxed_positions_A": [[3.43, 1.29, 6.94], [6.86, 6.47, 6.86], [1.67, 7.83, 8.26], [5.19, 7.83, 8.26], [3.43, 3.82, 8.54], [6.86, 1.38, 9.65], [3.43, 6.61, 9.86], [6.86, 5.33, 10.81], [3.43, 2.45, 10.95], [5.15, 4.01, 12.3], [1.72, 4.01, 12.3], [0.0, 0.0, 12.3], [3.43, 5.49, 13.66], [0.0, 2.64, 13.78], [3.43, 1.36, 14.82], [0.0, 6.53, 14.94], [1.72, 0.0, 16.31], [5.15, 0.0, 16.31], [3.43, 4.01, 16.31], [0.0, 1.48, 17.67], [3.43, 6.65, 17.79], [0.0, 5.37, 18.83], [3.43, 2.52, 18.95], [5.15, 4.01, 20.31], [1.72, 4.01, 20.31], [0.0, 0.0, 20.31], [3.43, 5.49, 21.68], [0.0, 2.64, 21.8], [3.43, 1.36, 22.84], [0.0, 6.53, 22.96], [1.72, 0.0, 24.32], [5.15, 0.0, 24.32], [3.43, 4.01, 24.32], [6.86, 1.51, 25.68], [3.44, 6.68, 25.82], [0.07, 5.44, 26.78], [3.41, 2.59, 27.0], [5.13, 4.17, 28.24], [1.75, 4.15, 28.4], [0.0, 0.05, 28.25], [3.52, 5.54, 29.75], [6.76, 2.69, 29.66], [2.17, 6.92, 57.03], [4.43, 6.91, 55.67], [1.11, 4.91, 55.77], [3.32, 4.92, 54.28], [6.74, 6.91, 54.06], [5.63, 4.91, 52.67], [2.14, 6.92, 52.72], [1.03, 4.91, 50.81], [4.46, 6.91, 50.81], [3.32, 4.91, 49.04], [6.75, 6.91, 49.04], [2.17, 6.91, 47.54], [5.6, 4.91, 47.54], [4.46, 6.91, 46.04], [1.03, 4.91, 46.04], [6.75, 6.91, 44.26], [3.32, 4.91, 44.26], [2.17, 6.91, 42.48], [5.6, 4.91, 42.48], [1.03, 4.91, 40.98], [4.46, 6.91, 40.98], [3.32, 4.91, 39.48], [6.75, 6.91, 39.48], [5.6, 4.91, 37.7], [2.17, 6.91, 37.7], [1.04, 4.9, 35.87], [4.48, 6.92, 35.94], [6.75, 2.89, 34.26], [3.33, 4.9, 34.59], [2.15, 2.95, 32.77], [5.62, 4.9, 32.88], [0.98, 5.03, 31.71], [2.17, 2.91, 57.03], [4.43, 2.91, 55.67], [1.11, 0.91, 55.77], [3.32, 0.91, 54.28], [6.74, 2.9, 54.06], [5.63, 0.9, 52.67], [2.14, 2.91, 52.72], [1.03, 0.9, 50.81], [4.46, 2.91, 50.81], [3.32, 0.9, 49.04], [6.75, 2.91, 49.04], [2.17, 2.91, 47.54], [5.6, 0.9, 47.54], [4.46, 2.91, 46.04], [1.03, 0.9, 46.04], [6.75, 2.91, 44.26], [3.32, 0.9, 44.26], [2.17, 2.91, 42.48], [5.6, 0.9, 42.48], [1.03, 0.9, 40.98], [4.46, 2.91, 40.98], [3.32, 0.9, 39.48], [6.75, 2.91, 39.48], [5.6, 0.9, 37.7], [2.17, 2.91, 37.7], [1.06, 0.93, 35.85], [4.46, 2.9, 35.89], [6.74, 6.93, 34.37], [3.36, 0.91, 34.54], [2.21, 6.91, 32.9], [5.68, 0.87, 32.87], [1.17, 0.83, 31.73]], "largest_force_eV_per_A": 0.029}, "notes_on_the_results": {"warnings": ["Ba₂NF's bare levels, and so the dipole, are those of its partly filled plane, and may be far from a real surface's. So may the line-up, where the crystals hardly bond."]}, "run_times": ["structure search with the learned potential PET-MAD and D3 (106 atoms): 161 s on 16 vCPUs (Intel Xeon).", "r²SCAN+rVV10 potentials and edges of a bulk crystal in our DFT code, 2 runs (4 to 7 atoms): 5 to 7 s each on 16 vCPUs (AMD EPYC, Intel Xeon).", "HSE06 band edges of a bulk crystal in our DFT code, 2 runs (4 to 7 atoms): 5 to 8 s each on 16 vCPUs (AMD EPYC).", "r²SCAN+rVV10 relaxation of a slab in our DFT code, 3 runs (42 to 106 atoms): 40 to 322 s each on 16 vCPUs (AMD EPYC, Intel Xeon).", "r²SCAN+rVV10 single point of a slab in our DFT code, 3 runs (42 to 106 atoms): 37 to 444 s each on 16 vCPUs (AMD EPYC)."]}